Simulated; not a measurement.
{"property": "local vibrational modes of a defect", "host": "hafnon, HfSiO₄", "formula": "HfSiO4", "defect": "B on a site of Si paired with P on a site of Si", "symbol": "B_Si–P_Si", "charge": "0", "space_group_of_the_host": "I4_1/amd", "series": ["Local modes of P on a site of Si paired with another defect, in hafnon, HfSiO₄", "Local modes of B_Si–P_Si in hafnon, HfSiO₄, by charge", "Local modes of B_Si–P_Si(0) across hosts"], "method": "Every value is calculated by DFT, and not measured, in the plane-wave PAW program VASP 6.6.1, and is in the meta-GGA r²SCAN unless it's under another method's name. The cell has 96 sites, on the lattice of r²SCAN in our DFT code, with one mean-value k-point, a cutoff of 500 eV and the PAW files B_GW, Hf_sv_GW, O_GW_new, P_GW and Si. Each run began with a rough one in PBEsol. The form and spin that it starts from were the lowest at this charge in HSE06, in a search of many sites, shapes and spins in our DFT code, on an earlier build, in which this charge is stable for some Fermi levels. That leaves out states whose carrier spreads into the host's bands. Such a search misses a lower form in about 4% of cases. r²SCAN relaxed that start, and moved each light atom (P#1 and B#2) by ±0.02 Å along three axes. The other force constants began as the perfect supercell's in r²SCAN, with guessed springs for new bonds. Those that a local mode needs were then calculated, by further moves along it, until at least 95% of it lay along calculated moves. That analysis is by our own code. To compare methods, the screened hybrid HSE06 and the GGAs PBEsol and RPBE were each set to relax the defect in that cell, and to move it there along the highest of those modes, up to three (only the highest of a degenerate set), allowing for a small change in their shape. All keep that one lattice. Each method's own would change its values. There is no dispersion term, spin–orbit coupling, temperature or zero-point expansion of the lattice.", "lab_check": "For modes of heavier atoms, r²SCAN passed a check against 45 measured lines in semiconductors, with none in an oxide. It found no mode for one. Its harmonic values of the rest were 2.0% off on average and 9% at worst, and its changes between defects in one host were 8% off, with the right sign in 269 of the 270 that were over 3%. HSE06 was about 2% off, and PBEsol and RPBE 3 to 4% too low. Over both H and heavier atoms, 45 isotope shifts were 4.6% off. Most of the measured lines were read in abstracts, reviews and tables, and no mode in a gap of the host's bands was among them.", "known_error": "In 95 defects in oxides, nitrides and other crystals with wide gaps, a cell of about twice this size changed local modes by 0.5% on average and 2.6% at most, but for one that relaxed otherwise. A 2×2×2 k-mesh changed those of about 120 defects by 0.2% on average and 3% at most. Harder PAW files at 950 eV changed 115 defects' modes by 0.5% on average and 7% at most. Moving every atom changed three defects' by at most 0.2%. A mode near a band's edge can count as local in one cell and not in another, and one can be missed if it's weakly localised, above all in a gap, or if it lies mostly on a displaced neighbour. Under 1,000 cm⁻¹ HSE06's values, which come from its forces, are now and then rough. ", "definitions": "A local mode here lies outside the perfect crystal's phonon bands (over 1% above their top, or in a gap and 2.5% clear of them), and has at least 30% of its kinetic energy on the light atoms and their neighbours. The defect's other atoms may have modes of their own, which are given apart, and only where they were calculated and lie over 2% above the bands. The point group is that of the atoms within about 3 Å of the defect, to 0.05 Å. Modes that it makes degenerate are given as one, at their mean, since the cell's shape and its k-points can split them, and can lower the point group too. Wavenumbers are harmonic unless they're called anharmonic, and are for each element's commonest isotope. Whether a mode shows in infrared absorption or Raman scattering isn't calculated. A light atom's force constants and own wavenumbers are with every other atom held, along its three principal axes, and aren't lines of a spectrum. Its quartiles are those of the wavenumbers among which its kinetic energy along that axis is shared once all atoms move. Inside the host's bands these are rough, since they rest mostly on the perfect crystal's force constants, and are no sharp lines. A small v is a vacancy.", "structure_in_r²SCAN": {"shape": "One P lies on a 4-fold site of Si, with 4 O at 1.54 Å. One B lies on a 4-fold site of Si, with 4 O at 1.51 to 1.52 Å. Those two atoms are 3.62 Å apart.", "point_group": "Cs", "atoms_Å": {"P#1": "0.000 0.000 0.000", "B#2": "3.296 0.001 1.497", "O#3": "4.436 0.001 2.482", "O#4": "3.300 1.145 0.510", "O#5": "3.299 -1.144 0.511", "O#6": "2.134 0.001 2.470", "O#7": "1.167 0.000 -0.998", "O#8": "-1.178 0.000 -0.990", "O#9": "-0.001 1.179 0.992", "O#10": "-0.001 -1.178 0.992"}, "largest_force_left_eV/Å": 0.008}, "electrons_in_r²SCAN": {"net_spin_μB": 0, "least_gap_within_one_spin_at_the_k_point_eV": 5.41, "energies_of_other_net_spins_above_it_unrelaxed_eV": {"2 μB": 5.66}}, "top_of_the_host's_phonon_bands_in_r²SCAN": "1117 cm⁻¹, from the force constants of a perfect cell of 180 sites. Those lack the long-range field of the longest longitudinal optical waves, which may lie higher, or in a gap. Without that field a gap among the optical bands can also close, and a mode in it then isn't listed.", "local_modes": [{"r²SCAN_wavenumber_cm⁻¹": 1138, "degeneracy": 1, "lies": "2% above the host's phonon bands, but so near them that the longest longitudinal optical waves, which the cell lacks, may reach it", "shares_of_its_kinetic_energy": {"P#1": 0.31, "O#7": 0.15, "O#8": 0.12, "O#10": 0.1, "O#9": 0.1}, "moves_for_a_longest_of_1": {"P#1": "-0.04 0.00 1.00", "B#2": "-0.11 0.00 0.16", "O#4": "0.01 -0.02 -0.06", "O#5": "0.01 0.02 -0.06", "O#6": "0.11 0.00 -0.03", "O#7": "0.79 0.00 -0.56", "O#8": "-0.69 0.00 -0.49", "O#9": "0.00 -0.64 -0.47", "O#10": "0.00 0.65 -0.47"}, "changes_of_bonds_with_those_moves": {"P#1–O#7": 1.65, "P#1–O#8": 1.46, "P#1–O#10": -1.44, "P#1–O#9": -1.44, "B#2–O#5": 0.13, "B#2–O#4": 0.13, "B#2–O#6": -0.29}, "direction_of_P#1's_move": "3° from the c axis", "by_method_cm⁻¹": {"r²SCAN": 1138, "HSE06": 1149, "PBEsol": 1117, "RPBE": 1126}, "methods'_range_as_%_of_their_mean": 2.8}, {"r²SCAN_wavenumber_cm⁻¹": 853, "degeneracy": 1, "lies": "in the gap between the host's phonon bands, from 681 to 877 cm⁻¹", "motion": "It's mostly a motion of other atoms, with under a tenth of its kinetic energy on P#1 and B#2.", "shares_of_its_kinetic_energy": {"O#5": 0.24, "O#3": 0.24, "O#4": 0.24, "O#6": 0.22}, "moves_for_a_longest_of_1": {"B#2": "-0.11 0.00 -0.02", "O#3": "0.87 0.00 0.49", "O#4": "0.01 0.88 -0.48", "O#5": "0.02 -0.88 -0.48", "O#6": "-0.83 0.00 0.48", "O#7": "0.01 0.00 -0.07"}, "changes_of_bonds_with_those_moves": {"B#2–O#3": 1.08, "B#2–O#5": 0.96, "B#2–O#4": 0.97, "B#2–O#6": 0.88}, "by_method_cm⁻¹": {"r²SCAN": 853, "HSE06": 856, "PBEsol": 840, "RPBE": 856}, "methods'_range_as_%_of_their_mean": 1.9}, {"r²SCAN_wavenumber_cm⁻¹": 817, "degeneracy": 1, "lies": "in the gap between the host's phonon bands, from 681 to 877 cm⁻¹", "shares_of_its_kinetic_energy": {"B#2": 0.78, "O#3": 0.02}, "moves_for_a_longest_of_1": {"B#2": "-0.18 0.00 -0.98", "O#3": "0.03 0.00 0.13", "O#4": "0.02 0.00 0.13", "O#5": "0.02 0.00 0.12", "O#6": "0.06 0.00 0.11", "O#7": "0.01 0.00 -0.05"}, "changes_of_bonds_with_those_moves": {"B#2–O#3": 0.88, "B#2–O#5": -0.72, "B#2–O#4": -0.72, "B#2–O#6": 0.52}, "direction_of_B#2's_move": "10° from the c axis", "isotopes_in_r²SCAN": [{"change": "¹⁰B in place of ¹¹B at B#2", "wavenumber_cm⁻¹": 847, "shift_cm⁻¹": 30.0}], "by_method_cm⁻¹": {"r²SCAN": 817, "HSE06": 839, "PBEsol": 820, "RPBE": 829}, "methods'_range_as_%_of_their_mean": 2.6}, {"r²SCAN_wavenumber_cm⁻¹": 783, "degeneracy": 1, "lies": "in the gap between the host's phonon bands, from 681 to 877 cm⁻¹", "shares_of_its_kinetic_energy": {"B#2": 0.69, "O#4": 0.06, "O#5": 0.06, "O#3": 0.03, "O#6": 0.03}, "moves_for_a_longest_of_1": {"B#2": "-0.06 1.00 0.01", "O#3": "0.02 -0.16 0.00", "O#4": "0.01 -0.25 -0.02", "O#5": "0.01 -0.24 0.02", "O#6": "0.01 -0.16 0.00"}, "changes_of_bonds_with_those_moves": {"B#2–O#5": 0.93, "B#2–O#4": -0.92}, "direction_of_B#2's_move": "89° from the c axis", "isotopes_in_r²SCAN": [{"change": "¹⁰B in place of ¹¹B at B#2", "wavenumber_cm⁻¹": 809, "shift_cm⁻¹": 26.3}]}, {"r²SCAN_wavenumber_cm⁻¹": 781, "degeneracy": 1, "lies": "in the gap between the host's phonon bands, from 681 to 877 cm⁻¹", "shares_of_its_kinetic_energy": {"B#2": 0.68, "O#3": 0.08, "O#5": 0.04, "O#6": 0.03, "O#4": 0.03}, "moves_for_a_longest_of_1": {"B#2": "0.98 0.06 -0.20", "O#3": "-0.28 -0.01 0.05", "O#4": "-0.16 0.07 0.01", "O#5": "-0.16 -0.10 0.01", "O#6": "-0.18 -0.01 0.02", "O#8": "-0.07 0.00 -0.01", "O#9": "0.03 -0.05 0.03", "O#10": "0.03 0.05 0.03"}, "changes_of_bonds_with_those_moves": {"B#2–O#3": -0.78, "B#2–O#4": -0.13, "B#2–O#6": 1.03}, "direction_of_B#2's_move": "78° from the c axis", "isotopes_in_r²SCAN": [{"change": "¹⁰B in place of ¹¹B at B#2", "wavenumber_cm⁻¹": 808, "shift_cm⁻¹": 26.2}, {"change": "¹⁸O in place of ¹⁶O at O#3", "wavenumber_cm⁻¹": 778, "shift_cm⁻¹": -3.0}]}, {"r²SCAN_wavenumber_cm⁻¹": 747, "degeneracy": 1, "lies": "in the gap between the host's phonon bands, from 681 to 877 cm⁻¹", "motion": "It's mostly a motion of other atoms, with under a tenth of its kinetic energy on P#1 and B#2.", "shares_of_its_kinetic_energy": {"O#6": 0.24, "O#5": 0.21, "O#4": 0.21, "O#3": 0.18}, "moves_for_a_longest_of_1": {"P#1": "0.01 0.00 -0.10", "B#2": "0.25 0.01 0.00", "O#3": "0.87 0.00 0.07", "O#4": "-0.04 -0.93 0.00", "O#5": "-0.04 0.93 0.01", "O#6": "-1.00 0.00 0.07", "O#7": "0.10 0.00 0.09", "O#8": "-0.11 0.00 0.00", "O#9": "0.04 -0.10 0.07", "O#10": "0.04 0.10 0.07"}, "changes_of_bonds_with_those_moves": {"B#2–O#3": 0.51, "B#2–O#5": -0.71, "B#2–O#4": -0.71, "B#2–O#6": 1.0}}], "light_atoms_in_r²SCAN": [{"atom": "P#1", "neighbours_Å": {"O#7": 1.536, "O#8": 1.539, "O#10": 1.54, "O#9": 1.54}, "principal_axes": [{"axis": "-0.04 0.00 1.00", "force_constant_eV/Å²": 74.9, "own_wavenumber_cm⁻¹": 811, "quartiles_cm⁻¹": [370, 680, 1140]}, {"axis": "-1.00 -0.06 -0.04", "force_constant_eV/Å²": 56.9, "own_wavenumber_cm⁻¹": 707, "quartiles_cm⁻¹": [330, 540, 1050]}, {"axis": "-0.06 1.00 0.00", "force_constant_eV/Å²": 56.7, "own_wavenumber_cm⁻¹": 706, "quartiles_cm⁻¹": [340, 540, 1050]}]}, {"atom": "B#2", "neighbours_Å": {"O#3": 1.506, "O#5": 1.511, "O#4": 1.511, "O#6": 1.515}, "principal_axes": [{"axis": "-0.09 0.00 -1.00", "force_constant_eV/Å²": 25.5, "own_wavenumber_cm⁻¹": 794, "quartiles_cm⁻¹": [820, 820, 820]}, {"axis": "0.99 -0.15 -0.08", "force_constant_eV/Å²": 20.7, "own_wavenumber_cm⁻¹": 715, "quartiles_cm⁻¹": [680, 780, 780]}, {"axis": "0.15 0.99 -0.01", "force_constant_eV/Å²": 20.6, "own_wavenumber_cm⁻¹": 714, "quartiles_cm⁻¹": [680, 780, 780]}]}], "bonds_by_method_Å": {"mean from P#1 to O#7, O#8, O#10 and O#9": {"r²SCAN": 1.539, "HSE06": 1.538, "PBEsol": 1.549, "RPBE": 1.549}, "mean from B#2 to O#3, O#5, O#4 and O#6": {"r²SCAN": 1.511, "HSE06": 1.509, "PBEsol": 1.512, "RPBE": 1.51}}, "host_crystal": {"primitive_cell_Å": ["3.2906 3.2906 2.9854", "-3.2906 -3.2906 2.9854", "3.2906 -3.2906 -2.9854"], "supercell_matrices": {"96 sites": [[-2, 0, 0], [0, 0, -2], [-2, -2, -2]]}}, "run_times": ["r²SCAN relaxation, force constants and local modes, in VASP, in the small cell (96 atoms): 9,091 s on 16 vCPUs (Intel Xeon).", "HSE06 relaxation and displacements, in VASP, in the small cell (96 atoms): 3,462 s on 32 vCPUs (AMD EPYC).", "PBEsol relaxation and displacements, in VASP, in the small cell (96 atoms): 1,086 s on 16 vCPUs (AMD EPYC).", "RPBE relaxation and displacements, in VASP, in the small cell (96 atoms): 1,274 s on 16 vCPUs (AMD EPYC).", "r²SCAN single point at another spin, in VASP, in the small cell, begun again by direct minimisation as density mixing had failed (96 atoms): 1,860 s on 16 vCPUs (AMD EPYC)."]}